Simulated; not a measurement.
{"formula": "Ge(PO4)F", "space_group": "Pnma", "property": "dielectric response", "method": {"name": "r²SCAN perturbation theory, at 0 K", "program": "dft", "known_error": "In our tests against measurements, in r²SCAN, electronic permittivities of main-group and closed-shell compounds were typically 4% too high (65 crystals), and static ones under 20 were 4% off (85, mostly measured at room temperature)."}, "notes": ["The indices and the reflectance, at normal incidence, hold well below the gap and above the vibrations, and the polarisability is by Clausius and Mossotti's relation. A single permittivity is a mean over directions, and the single index and the reflectance follow from the mean electronic permittivity. The principal indices are listed lowest first, and the birefringence is their spread.", "Tensors have x along a and y in the plane of a and b, and a Born tensor is that of the atom at its site's listed position, with a row for each direction of the field. An element's sites are numbered in the structure's order.", "The listed frequencies are harmonic, at Γ and transverse, with each degenerate set given once. Stability away from Γ wasn't calculated.", "The remaining notes are on the crystal's structure and ground state.", "The gap in r²SCAN is typically 20 to 30% too narrow, by our tests."], "structure": {"cell": {"a": 7.194, "b": 6.029, "c": 7.07}, "sites": [["Ge", "4c", 0.127, 0.25, 0.2471], ["P", "4c", 0.3718, 0.25, 0.6191], ["O", "4c", 0.0514, 0.25, 0.9986], ["O", "4c", 0.1985, 0.25, 0.4945], ["O", "8d", 0.13, 0.5514, 0.2538], ["F", "4c", 0.3785, 0.25, 0.1622]], "relaxed_in": "r²SCAN", "starting_structure": "a guess, made by putting other elements into another crystal's structure, and relaxing or resizing it with learned potentials"}, "values": {"static_permittivity": 7.42, "electronic_permittivity": 2.78, "ionic_permittivity": 4.65, "refractive_index": 1.67, "principal_refractive_indices": [1.636, 1.655, 1.709], "birefringence": 0.073, "reflectance_below_the_gap": 0.063, "electronic_polarisability_Å3_per_formula_unit": 6.81, "static_permittivity_tensor": [[9.97, 0, 0], [0, 7.09, 0], [0, 0, 5.21]], "electronic_permittivity_tensor": [[2.67, 0, 0], [0, 2.92, 0], [0, 0, 2.74]], "born_charges_e": [{"site": "Ge", "mean": 4.27, "tensor": [[4.34, 0, 0.62], [0, 4.48, 0], [0.41, 0, 3.98]]}, {"site": "P", "mean": 3.8, "tensor": [[3.55, 0, -0.01], [0, 4.06, 0], [0.23, 0, 3.8]]}, {"site": "O1", "mean": -1.66, "tensor": [[-1.86, 0, -0.84], [0, -1.22, 0], [-0.78, 0, -1.9]]}, {"site": "O2", "mean": -1.68, "tensor": [[-1.82, 0, -0.85], [0, -1.04, 0], [-1.0, 0, -2.2]]}, {"site": "O3", "mean": -1.74, "tensor": [[-1.03, 0, -0.1], [0.01, -2.76, 0.81], [-0.06, 0.68, -1.43]]}, {"site": "F", "mean": -1.25, "tensor": [[-2.16, 0, -0.04], [0, -0.77, 0], [-0.26, 0, -0.82]]}], "infrared_active_frequencies_cm-1": [151, 185, 200, 210, 238, 255, 293, 295, 301, 316, 320, 337, 394, 404, 469, 482, 486, 510, 517, 575, 627, 629, 642, 646, 1051, 1063, 1069, 1074, 1080, 1155, 1210], "permittivity_that_each_adds": [0.42, 0.0, 0.02, 1.23, 0.02, 0.01, 0.81, 0.01, 0.03, 0.15, 0.23, 0.06, 0.36, 0.08, 0.22, 0.01, 0.18, 0.02, 0.11, 0.01, 0.02, 0.0, 0.01, 0.01, 0.06, 0.02, 0.27, 0.13, 0.12, 0.03, 0.0], "other_optical_frequencies_cm-1": [71, 105, 109, 116, 117, 155, 171, 175, 176, 177, 199, 208, 251, 255, 274, 283, 285, 301, 301, 308, 322, 331, 375, 381, 395, 399, 416, 446, 475, 489, 492, 492, 506, 515, 565, 578, 591, 624, 635, 641, 660, 1018, 1036, 1068, 1068, 1069, 1073, 1078, 1114, 1187], "highest_polar_longitudinal_frequency_cm-1": 1224}, "ground_state": {"method": "r²SCAN", "program": "dft", "energy_above_hull_meV_per_atom": 0, "magnetic_order": "none"}, "notes_on_the_results": {"notes": ["Of the 4.65 that the ions add to the mean permittivity, 1.23 comes from the vibration at 210 cm⁻¹ (kinetic energy 47% O and 45% Ge), 0.81 from that at 293 cm⁻¹ (55% O, 25% Ge and 19% F) and 0.42 from that at 151 cm⁻¹ (63% Ge and 31% O). The polar vibrations' mean frequency, weighted by what each adds and taken over inverse squares, is 263 cm⁻¹.", "The lowest optical vibration's kinetic energy is 58% O, 22% Ge and 16% F, and the highest one's 68% O and 32% P.", "The structure's symmetry forbids piezoelectricity."]}, "run_times": {"this_property": ["r²SCAN DFPT Γ-point phonons, permittivity and Born charges with their ground state (28 atoms, 36 k-points, further k-points of its own for the field's response): 58 s on 16 vCPUs (AMD EPYC)."]}}